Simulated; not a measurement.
{"formula": "Sr2C3", "space_group": "Fdd2", "property": "orbital make-up of the electronic states", "method": {"name": "r²SCAN, with Löwdin's projections of the states", "program": "our DFT code", "known_error": "In our tests on 61 crystals, our DFT code and VASP agreed within 0.05 eV on a centre and 1 point on a share nine times in ten, but another choice of orbitals often changes a share by 10 to 60% of itself, and typically moves a centre by 0.1 eV, or by 0.3 for an early metal's d and 0.7 for a metal's p."}, "notes": ["Our DFT code projects the states on free atoms' orbitals, made orthogonal by Löwdin's method, and our own script averages over energy, so counts and shares are approximate.", "A shell's centre is the mean energy of the middle 80% of its filled states, over all its element's atoms, and its marks are the means around their 10% and 90% points. Its count includes its share of the bonds, so a formally empty shell has one too.", "Energies are from the valence-band top, and states are counted down to −17 eV. A shell may have gaps between its marks, so its centre is a mean and needn't be a level. Weight in a distant band can pull a mark far out, and the centre too.", "The shares of the highest filled and the lowest empty state are means over any states that are degenerate with them. Those within 0.3 eV can differ, since a flatter band nearby can outweigh that state.", "The rest of the states lies in shells that aren't named, such as most elements' outer s, or in no orbital, as between the atoms. Most metals' empty p shells aren't projected on, so their neighbours' counts and shares take in part of that weight.", "The empty d shell of Sr is projected on for the shares, and not for the counts.", "The d shell of Sr is wide enough to take in part of the neighbours' states, so its weight in the filled states can be too high.", "The remaining notes are on the crystal's structure and ground state.", "The gap in r²SCAN is typically 20 to 30% too narrow, by our tests."], "structure": {"cell": {"a": 10.447, "b": 17.592, "c": 4.109}, "sites": [["Sr", "16b", 0.1092, 0.1886, 0], ["C", "8a", 0, 0, 0.2448], ["C", "16b", 0.1037, 0.0438, 0.2431]], "relaxed_in": "r²SCAN", "starting_structure": "a guess, made by putting other elements into another crystal's structure, and relaxing or resizing it with learned potentials"}, "values": {"filled_shells": {"C 2p": {"electrons_per_atom": 3.5, "centre_eV": -3.64, "lower_mark_eV": -10.0, "upper_mark_eV": -0.5}}, "shares_within_0.3_eV_of_the_valence_band_top_percent": {"C 2p": 78, "Sr 4d": 19, "the rest": 2}, "shares_within_0.3_eV_of_the_conduction_band_bottom_percent": {"Sr 4d": 67, "C 2p": 24, "the rest": 8}, "shares_of_the_highest_filled_state_percent": {"C 2p": 85, "Sr 4d": 13, "the rest": 2}, "shares_of_the_lowest_empty_state_percent": {"Sr 4d": 70, "C 2p": 24, "the rest": 6}}, "ground_state": {"method": "r²SCAN", "program": "our DFT code", "energy_above_hull_meV_per_atom": 22, "magnetic_order": "none"}, "notes_on_the_results": {"notes": ["The remaining notes are on the crystal's structure and ground state.", "The crystal lies 22 meV per atom above another structure of this formula, one from our own calculations in space group C2/m."]}, "run_times": {"this_property": ["Our DFT code, r²SCAN single point with density of states, 2 runs (10 atoms, 7×7×7 k-mesh, 15×15×15 k-mesh for the density of states): 49 to 52 s each on 16 vCPUs (AMD EPYC).", "Of these, the runs added for the analysis of the shells (methods run: r²SCAN) used 14 vCPU-minutes.", "Of these, the runs added for the analysis of the band edges (methods run: r²SCAN) used 13 vCPU-minutes.", "A calculation may also rest on runs that weren't added for it."]}}